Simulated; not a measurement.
{"material": "amorphous Si₆₅Ta₂₆Al₉ oxynitride with 11% N", "family": "silicate, aluminate and oxynitride glasses", "design": {"Al": 9, "Mg": 0, "Sr": 0, "La": 0, "Y": 0, "Sc": 0, "Ta": 26, "Ti": 0, "nitrogen": 11}, "nominal_atomic_percent": {"Si": 21.84, "Ta": 8.74, "Al": 3.02, "O": 59.1, "N": 7.3}, "method": "One small cell of this glass, which a learned potential quenched from the melt. r²SCAN in the DFT code relaxed the atoms without spin, in a cell whose volume the potential had set, and HSE06 was run on the result. A gap lies between a cell's highest filled and lowest empty levels at Γ, so tail and defect states count. The formation energy is from the elements' crystals and O₂ and N₂ molecules, with no correction. The quench is many orders of magnitude faster than any real melt's, and the glass has no hydrogen or pores, so a deposited film may be denser or lighter. This composition may crystallise, unmix or lose nitrogen when it is really melted.", "check_against_measurements": "None of these values has been checked against measurements.", "atoms_in_the_cell": {"Al": 3, "N": 6, "O": 47, "Si": 17, "Ta": 7}, "shows_crystalline_order": false, "formation_energy_ev_per_atom": -2.67, "r2scan_gap_ev": 2.947, "hse06_gap_ev": 3.959, "relaxation": {"converged": true, "steps": 10, "energy_change_ev": -0.32, "largest_force_left_ev_per_angstrom": 0.025}, "structure_from_the_learned_potential": {"cubic_cell_side_angstrom": 10.629, "positions_angstrom": {"Al": [[3.537, 2.721, 9.533], [3.251, 4.048, 4.961], [1.008, 0.007, 4.058]], "N": [[1.926, 7.29, 5.03], [9.146, 8.62, 1.692], [10.241, 4.834, 9.983], [1.433, 5.991, 0.541], [4.259, 2.607, 5.401], [7.375, 3.905, 10.343]], "O": [[2.417, 0.55, 4.909], [8.457, 4.876, 7.994], [6.152, 7.746, 6.089], [0.187, 0.041, 10.331], [2.743, 1.106, 9.91], [6.66, 1.965, 6.569], [9.227, 2.515, 8.978], [10.255, 3.444, 6.756], [3.185, 8.145, 0.416], [4.948, 3.324, 10.518], [6.501, 1.288, 9.628], [7.028, 7.75, 3.645], [8.549, 5.515, 2.631], [1.255, 9.103, 3.017], [4.38, 8.252, 4.083], [5.803, 6.12, 8.658], [10.189, 6.933, 3.902], [5.231, 9.552, 9.227], [10.485, 6.093, 6.705], [0.061, 9.44, 5.091], [7.764, 9.662, 10.098], [2.33, 3.588, 3.588], [4.881, 10.547, 5.398], [4.141, 5.718, 4.849], [4.305, 1.276, 3.159], [2.129, 9.665, 8.915], [4.204, 5.786, 0.439], [3.609, 6.889, 7.271], [4.446, 2.568, 8.082], [5.72, 4.417, 6.644], [8.671, 5.105, 5.271], [3.022, 6.591, 2.616], [6.37, 1.803, 1.512], [0.799, 3.323, 1.456], [0.761, 1.335, 8.063], [10.477, 4.15, 3.727], [4.486, 0.037, 0.912], [0.486, 1.55, 3.364], [7.181, 10.268, 7.685], [10.021, 7.658, 9.844], [6.152, 10.077, 2.858], [1.419, 6.689, 8.616], [7.503, 10.31, 5.192], [6.799, 6.693, 0.698], [9.132, 1.088, 6.727], [2.172, 3.698, 9.865], [2.278, 4.59, 6.352]], "Si": [[3.363, 7.028, 4.118], [10.01, 2.09, 7.608], [9.44, 4.863, 6.69], [5.371, 0.65, 2.151], [2.919, 6.625, 1.021], [7.597, 0.635, 6.481], [1.06, 4.292, 0.216], [9.545, 5.424, 3.918], [0.904, 3.075, 3.081], [6.396, 2.514, 0.046], [8.829, 4.057, 9.39], [3.908, 1.082, 4.748], [6.648, 10.384, 9.168], [1.36, 0.442, 9.247], [0.633, 8.177, 4.236], [5.266, 2.823, 6.718], [0.406, 6.379, 9.835]], "Ta": [[9.51, 9.268, 0.023], [5.875, 5.367, 10.328], [3.63, 9.728, 10.17], [5.265, 6.265, 6.744], [7.928, 7.238, 2.16], [1.779, 6.298, 6.763], [6.017, 9.186, 4.616]]}}, "structure_relaxed_by_dft": {"cubic_cell_side_angstrom": 10.629, "positions_angstrom": {"Al": [[3.543, 2.74, 9.581], [3.248, 4.02, 4.978], [0.962, 10.625, 4.032]], "N": [[1.848, 7.227, 4.957], [9.239, 8.682, 1.704], [10.259, 4.868, 9.984], [1.466, 6.038, 0.5], [4.22, 2.572, 5.448], [7.394, 3.923, 10.327]], "O": [[2.387, 0.518, 4.867], [8.482, 4.853, 7.985], [6.149, 7.656, 6.011], [0.166, 0.027, 10.309], [2.723, 1.109, 9.965], [6.626, 1.897, 6.613], [9.27, 2.519, 9.001], [10.225, 3.39, 6.722], [3.207, 8.208, 0.46], [4.974, 3.392, 10.541], [6.483, 1.312, 9.652], [7.039, 7.781, 3.507], [8.557, 5.401, 2.62], [1.233, 9.098, 2.996], [4.353, 8.232, 4.109], [5.882, 6.143, 8.681], [10.03, 6.981, 3.803], [5.194, 9.591, 9.207], [10.508, 6.004, 6.626], [0.027, 9.432, 5.064], [7.699, 9.682, 10.199], [2.363, 3.54, 3.59], [4.882, 10.558, 5.285], [4.123, 5.71, 4.889], [4.26, 1.324, 3.133], [2.147, 9.685, 8.932], [4.258, 5.86, 0.415], [3.628, 6.882, 7.257], [4.433, 2.518, 8.127], [5.68, 4.378, 6.682], [8.63, 5.069, 5.265], [3.061, 6.543, 2.595], [6.381, 1.854, 1.535], [0.777, 3.375, 1.483], [0.775, 1.336, 8.055], [10.573, 4.198, 3.816], [4.515, 0.108, 0.897], [0.446, 1.554, 3.354], [7.195, 10.236, 7.751], [10.013, 7.686, 9.812], [6.134, 10.132, 2.864], [1.384, 6.718, 8.557], [7.479, 10.232, 5.258], [6.986, 6.669, 0.712], [9.12, 1.037, 6.769], [2.175, 3.718, 9.885], [2.271, 4.565, 6.383]], "Si": [[3.341, 7.0, 4.115], [10.009, 2.063, 7.615], [9.43, 4.814, 6.659], [5.362, 0.723, 2.16], [2.956, 6.665, 1.005], [7.584, 0.587, 6.521], [1.066, 4.336, 0.242], [9.526, 5.378, 3.926], [0.908, 3.072, 3.098], [6.405, 2.555, 0.062], [8.859, 4.059, 9.39], [3.852, 1.093, 4.715], [6.635, 10.399, 9.215], [1.351, 0.445, 9.254], [0.58, 8.19, 4.189], [5.242, 2.777, 6.751], [0.42, 6.414, 9.799]], "Ta": [[9.484, 9.272, 0.013], [5.952, 5.425, 10.354], [3.632, 9.781, 10.193], [5.258, 6.234, 6.749], [8.116, 7.211, 2.21], [1.773, 6.279, 6.719], [5.983, 9.206, 4.568]]}}, "run_times": ["a learned potential's quench at 7 K/ps in LAMMPS, 4 melts to a run, 4 runs (399 atoms): 3,049 to 4,676 s each on 4 vCPUs (Intel Xeon).", "a learned potential's quench of 6 small cells in LAMMPS (80 atoms): 223 s on 4 vCPUs (Intel Xeon).", "r²SCAN relaxation, 6 runs (78 to 83 atoms): 26 to 113 s each on 16 vCPUs (AMD EPYC, Intel Xeon).", "r²SCAN single point, 6 runs (78 to 83 atoms): 5 to 20 s each on 16 vCPUs (AMD EPYC, Intel Xeon).", "HSE06 single point, 6 runs (78 to 83 atoms): 13 to 28 s each on 16 vCPUs (AMD EPYC)."]}